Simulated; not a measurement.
{"material": "Fm-3m PbSe(111) on P-3m1 CaMg₂As₂(0001)", "family": "junctions of semiconductors and insulators", "design": {"substrate": "CaMg2As2", "film": "PbSe", "fit": 1}, "method": "One abrupt interface between two stoichiometric slabs in vacuum, at 0 K, with the film strained to the substrate. Indices are on the axes of each space group's standard setting. Each crystal was relaxed beforehand in r²SCAN+rVV10 in VASP. The learned potential PET-MAD ranked its faces and endings, and with D3 chose the arrangement, and but for magnetic metals and some other magnets set the film's thinning and inner displacements and each slab's far face, which DFT holds as they are. r²SCAN+rVV10 in our DFT code (PAW, 480 eV, dipole correction) relaxed up to 6 Å on each side of the interface, and the same atoms of each slab alone, for up to three pairs of endings. The values are those of the pair with the highest work of separation less the cost of its two cuts, which is the potential's less what the bare slabs gain in DFT. Band edges are those of the unstrained bulk crystals in HSE06, plus any spin–orbit shift, lined up by the atoms' potentials in each slab's middle, and followed to the interface along any field there. The spin–orbit shifts of PbSe are HSE06's own, on that build. They're how far the whole zone's edges move, against the mean potential, when the coupling is turned on. The spin–orbit shifts of CaMg₂As₂ are from r²SCAN in VASP.", "check_against_measurements": {"summary": "The valence offsets were compared with published measurements on 103 pairs, whatever face was measured, and the conduction offsets on 40, many of them derived from measured gaps. They were 0.91 and 0.93 eV off (root mean square). Half of the valence offsets were within 0.38 eV, but 19 missed by over 1 eV, and the worst by 3.9 eV. Sorted afterwards, those with a face that is said to be made neutral by a partly filled plane, or with a warning of a field, did no better than predicting no change, and those with a gap of over 6 eV were about 1.2 eV off. The work and the dipole are unchecked. About a fifth of the library was added after this comparison: most of its magnets, ordered alloys and semimetals, every crystal of over 24 atoms, and those with Pr, Nd or a noble gas.", "properties": {"valence offset": {"bar": "missed, with a mean error in a change of 0.92 eV, against a bar of 0.35 and 1.76 for predicting no change", "least_change_taken_as_resolved": "0.95 eV"}, "conduction offset": {"bar": "missed, with a mean error in a change of 0.70 eV, against a bar of 0.35 and 1.42 for predicting no change", "least_change_taken_as_resolved": "0.95 eV"}}}, "known_limit": "Our DFT code often warns that a k-mesh, which is shifted off Γ, lacks the crystal's symmetry. For 107 bulk crystals with that warning, the HSE06 gaps were within 0.1 eV of VASP's. Its effect on the slabs is untested.", "warnings": ["Nothing tests how far the two crystals would react in time, or whether this interface could be grown. Other faces, endings or oxygen contents can give very different values."], "caution": "Some of these results are doubtful; see the notes after them.", "substrate": {"formula": "CaMg2As2", "space_group": "P-3m1", "lattice_lengths_A": [4.335, 4.335, 7.099], "face": "(0001)", "cells_in_the_ending": 1, "outer_planes_before_relaxing": "Mg, As at 0.8 Å, Ca at 2.6 Å", "on_the_relaxed_bare_face": "each element's outermost atom lies at a depth of 0.0 Å for Mg, 0.6 Å for As and 2.5 Å for Ca", "hse06_gap_eV": 1.84, "r2scan_rvv10_gap_without_spin_orbit_coupling_eV": 1.64, "spin_orbit_coupling_included": true, "bare_ionisation_energy_eV": 3.96, "bare_electron_affinity_eV": 2.11}, "film": {"formula": "PbSe", "space_group": "Fm-3m", "lattice_lengths_A": [6.145, 6.145, 6.145], "face": "(111)", "cells_in_the_ending": 2, "outer_planes_before_relaxing": "Pb, Se₂ at 1.8 Å", "on_the_relaxed_bare_face": "each element's outermost atom lies at a depth of 0.0 Å for Pb and 1.3 Å for Se", "note": "The lattice lengths are the unstrained crystal's, and the bare levels the strained film's.", "hse06_gap_eV": 0.15, "r2scan_rvv10_gap_without_spin_orbit_coupling_eV": 0.57, "spin_orbit_coupling_included": true, "bare_ionisation_energy_eV": 4.07, "bare_electron_affinity_eV": 3.91}, "fit": "2 cells of PbSe(111) on 2 of CaMg₂As₂(0001), with [1-10] along [11-20], in 32.6 Å² and 58 atoms; the film is strained by −0.2% and −0.2% in the plane and +0.3% along its normal", "values": {"valence_offset_eV": -0.07, "conduction_offset_eV": -1.76, "work_of_separation_J_per_m2": 0.77, "shortest_distance_across_A": 2.67, "interface_dipole_eV": 0.04, "alignment": "between types I and II, as the two valence edges are nearly level"}, "standard_errors": {}, "definitions": {"valence_offset_eV": "The film's valence edge less the substrate's.", "conduction_offset_eV": "The film's conduction edge less the substrate's.", "work_of_separation_J_per_m2": "The energy to part the interface into two relaxed slabs, with the film still strained.", "shortest_distance_across_A": "The shortest distance between an atom of the substrate and one of the film.", "interface_dipole_eV": "How far joining raises the film's levels against the substrate's, from where a common vacuum level puts them."}, "search": ["the learned potential PET-MAD, with D3's dispersion, relaxed 32 placings, and has a work of separation of 0.79 J/m² for this one", "CaMg₂As₂ ends, before relaxing and in one cell of its face, in Mg, As at 0.8 Å, Ca at 2.6 Å", "PbSe(111) is made neutral by a partly filled outer plane, and ends, before relaxing and in 2 cells of its face, in Pb, Se₂ at 1.8 Å"], "other_endings": [], "bonding": "shortest distance across 2.67 Å (Se–Mg, the film's atom first); contacts within 1.17 times their covalent radii and 0.7 Å of both atoms' shortest: Se–Mg 6.1 per nm² at 2.67–2.78 Å, Pb–Mg 9.2 per nm² at 3.00–3.06 Å", "structure": {"cell_A": [[4.335, 0.0, 0.0], [0.0, 7.509, 0.0], [0.0, 0.0, 60.48]], "symbols": "Mg As Ca As Mg Mg As Ca As Mg Mg As Ca As Mg Mg As Ca As Mg Mg As Ca As Mg Mg As Ca As Mg Pb Se Se Pb Pb Se Se Pb Pb Se Se Pb Pb Se Se Pb Pb Se Se Pb Pb Se Se Pb Pb Se Se Pb", "substrate_atoms": 30, "positions_from_the_learned_potential_A": [[2.16, 1.26, 7.82], [4.33, 2.51, 8.44], [0.0, 0.0, 10.27], [2.17, 1.25, 12.02], [4.34, 2.5, 12.84], [2.17, 1.25, 14.74], [4.34, 2.5, 15.56], [0.0, 0.0, 17.34], [2.17, 1.25, 19.12], [4.34, 2.5, 19.94], [2.17, 1.25, 21.84], [4.33, 2.51, 22.66], [4.33, 7.47, 24.37], [2.17, 1.28, 26.02], [0.0, 2.25, 26.98], [4.33, 5.01, 7.82], [2.17, 6.26, 8.44], [2.17, 3.76, 10.27], [0.0, 5.01, 12.02], [2.17, 6.26, 12.84], [0.0, 5.01, 14.74], [2.17, 6.26, 15.56], [2.17, 3.75, 17.34], [0.0, 5.01, 19.12], [2.17, 6.26, 19.94], [0.0, 5.01, 21.84], [2.17, 6.25, 22.65], [2.17, 3.79, 24.44], [4.33, 4.99, 26.36], [2.16, 6.52, 27.15], [0.0, 4.85, 52.66], [0.0, 2.54, 51.16], [2.17, 6.13, 51.29], [0.0, 7.46, 49.34], [2.17, 3.66, 49.48], [4.33, 5.03, 47.58], [2.17, 1.16, 47.65], [4.33, 2.47, 45.84], [2.16, 6.22, 45.84], [4.33, 7.47, 44.06], [2.16, 3.72, 44.06], [4.33, 4.97, 42.28], [2.16, 1.22, 42.28], [4.33, 2.47, 40.5], [2.16, 6.22, 40.5], [4.33, 7.47, 38.72], [2.16, 3.72, 38.72], [4.33, 4.97, 36.94], [2.16, 1.22, 36.94], [4.33, 2.47, 35.16], [2.16, 6.22, 35.16], [4.33, 7.45, 33.38], [2.16, 3.73, 33.39], [4.33, 5.06, 31.54], [2.17, 1.23, 31.64], [4.33, 2.31, 29.79], [2.16, 6.32, 29.84], [2.17, 3.83, 28.47]], "relaxed_positions_A": [[2.16, 1.26, 7.82], [4.33, 2.51, 8.44], [0.0, 0.0, 10.27], [2.17, 1.25, 12.02], [4.34, 2.5, 12.84], [2.17, 1.25, 14.74], [4.34, 2.5, 15.56], [0.0, 0.0, 17.34], [2.17, 1.25, 19.12], [4.34, 2.5, 19.94], [2.17, 1.25, 21.84], [4.34, 2.51, 22.65], [4.34, 7.47, 24.39], [2.17, 1.28, 26.04], [-0.0, 2.23, 27.03], [4.33, 5.01, 7.82], [2.17, 6.26, 8.44], [2.17, 3.76, 10.27], [0.0, 5.01, 12.02], [2.17, 6.26, 12.84], [0.0, 5.01, 14.74], [2.17, 6.26, 15.56], [2.17, 3.75, 17.34], [0.0, 5.01, 19.12], [2.17, 6.26, 19.94], [0.0, 5.01, 21.84], [2.17, 6.25, 22.65], [2.17, 3.79, 24.45], [4.33, 4.99, 26.37], [2.17, 6.53, 27.2], [0.0, 4.85, 52.68], [0.0, 2.55, 51.17], [2.17, 6.13, 51.3], [0.0, 7.47, 49.35], [2.17, 3.67, 49.5], [4.33, 5.04, 47.59], [2.17, 1.17, 47.67], [4.33, 2.47, 45.85], [2.16, 6.23, 45.85], [4.33, 7.48, 44.07], [2.16, 3.72, 44.07], [4.33, 4.98, 42.29], [2.16, 1.22, 42.29], [4.33, 2.47, 40.51], [2.16, 6.23, 40.51], [4.33, 7.48, 38.73], [2.16, 3.72, 38.73], [4.33, 4.98, 36.95], [2.16, 1.22, 36.95], [4.33, 2.47, 35.17], [2.16, 6.23, 35.17], [4.33, 7.46, 33.39], [2.16, 3.73, 33.39], [4.33, 5.05, 31.57], [2.17, 1.24, 31.66], [4.33, 2.32, 29.81], [2.16, 6.32, 29.86], [2.17, 3.83, 28.49]], "largest_force_eV_per_A": 0.033}, "notes_on_the_results": {"warnings": ["PbSe's bare levels, and so the dipole, are those of its partly filled plane, and may be far from a real surface's. So may the line-up, where the crystals hardly bond.", "Spin–orbit coupling may close or invert PbSe's gap, so its edges may be out by a few tenths of an eV.", "The comparison with measurements had no search of the whole zone, and took every spin–orbit shift from r²SCAN, so it doesn't test how the edges of PbSe are found here."]}, "run_times": ["structure search with the learned potential PET-MAD and D3 (58 atoms): 100 s on 16 vCPUs (AMD EPYC).", "r²SCAN+rVV10 potentials and edges of a bulk crystal in our DFT code, 2 runs (2 to 5 atoms): 4 to 8 s each on 16 vCPUs (AMD EPYC).", "HSE06 band edges of a bulk crystal in our DFT code, 2 runs (2 to 5 atoms): 6 to 8 s each on 16 vCPUs (AMD EPYC).", "r²SCAN+rVV10 relaxation of a slab in our DFT code, 3 runs (28 to 58 atoms): 18 to 97 s each on 16 vCPUs (AMD EPYC, Intel Xeon).", "r²SCAN+rVV10 single point of a slab in our DFT code, 3 runs (28 to 58 atoms): 44 to 170 s each on 16 vCPUs (Intel Xeon).", "HSE06 band edges of CaMg₂As₂, at listed points and over the zone, in our DFT code (5 atoms): 11 s on 16 vCPUs (AMD EPYC).", "HSE06 band edges of PbSe, at listed points and over the zone, in our DFT code (2 atoms): 9 s on 16 vCPUs (Intel Xeon).", "HSE06 band edges of PbSe over the zone, without and with spin–orbit coupling, each started from r²SCAN, in our DFT code (2 atoms): 41 s on 16 vCPUs (Intel Xeon)."]}